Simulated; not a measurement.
{"solid": "NbO", "about": "A crystal that was tested as a rival to conductors in their atomic layer deposition. It may be unstable, or no solid at these temperatures. It was relaxed from a database's structure, with no shaking. No other forms were searched, so this needn't be the lowest or the usual one.", "method": "Plane-wave PAW DFT, with no Hubbard U or spin–orbit coupling. rev-vdW-DF2 made the structures, and the other functionals are single points on those. Each energy had a search for lower electronic states, and is extrapolated to no smearing. optB88-vdW is close kin to rev-vdW-DF2, so their agreement shows little, and RPBE has no dispersion, which leaves layered and molecular crystals strained or unbound. Every functional's thermal terms come from rev-vdW-DF2's harmonic phonons (by phonopy), at a fixed volume, with no electronic, magnetic or configurational entropy. Melting, sublimation and other changes of phase are ignored.", "lab_check": "This sort of solid hasn't been checked against measurements here.", "formation_in_eV_an_atom": {"from": "solid Nb and O₂ as an ideal gas at 1 bar", "static_energy": {"rev-vdW-DF2": -2.164, "r²SCAN+rVV10": -2.268, "optB88-vdW": -2.237, "RPBE": -1.849}, "agreement_on_that": "The methods agree on the sign, and range over 0.42 eV an atom, or 20% of their mean.", "enthalpy_at_298_K": {"rev-vdW-DF2": -2.156, "r²SCAN+rVV10": -2.26, "optB88-vdW": -2.229, "RPBE": -1.842}, "free_energy_at_200_°C": {"rev-vdW-DF2": -1.926, "r²SCAN+rVV10": -2.031, "optB88-vdW": -1.999, "RPBE": -1.612}, "free_energy_at_300_°C": {"rev-vdW-DF2": -1.879, "r²SCAN+rVV10": -1.983, "optB88-vdW": -1.952, "RPBE": -1.564}, "free_energy_at_400_°C": {"rev-vdW-DF2": -1.832, "r²SCAN+rVV10": -1.936, "optB88-vdW": -1.905, "RPBE": -1.518}}, "in_rev-vdW-DF2": {"space_group": "Pm-3m (221)", "volume_in_Å³_an_atom": 12.5, "shortest_distances_in_Å": {"Nb–Nb": 2.982, "Nb–O": 2.109, "O–O": 2.982}, "structure": {"cell": {"a_Å": 4.217, "b_Å": 4.217, "c_Å": 4.217, "alpha": 90.0, "beta": 90.0, "gamma": 90.0}, "fractional_positions": "Nb 0.5000 0.0000 0.5000; Nb 0.5000 0.5000 0.0000; Nb 0.0000 0.5000 0.5000; O 0.0000 0.5000 0.0000; O 0.0000 0.0000 0.5000; O 0.5000 0.0000 0.0000"}, "phonons": {"atoms_in_the_supercell": 48, "highest_in_cm⁻¹_with_no_LO–TO_splitting": 601, "zero_point_energy_in_eV_an_atom": 0.057, "entropy_at_298_K_in_J/K_a_mole_of_formula_units": 44.9}}, "doubts": ["Some of these results are doubtful; see the notes after them."], "notes_on_the_results": {"doubts": ["2.1% of its modes are imaginary, down to 127i cm⁻¹, so either this structure would distort or the supercell or its k-mesh is too small. They count as 50 cm⁻¹, which makes its entropy doubtful."]}, "run_times": ["rev-vdW-DF2 relaxation of a crystal (6 atoms): 4 s on 16 vCPUs (AMD EPYC).", "rev-vdW-DF2 single point, with a search for lower electronic states (6 atoms): 9 s on 16 vCPUs (AMD EPYC).", "r²SCAN+rVV10 single point, with a search for lower electronic states (6 atoms): 19 s on 16 vCPUs (AMD EPYC).", "optB88-vdW single point, with a search for lower electronic states (6 atoms): 7 s on 16 vCPUs (AMD EPYC).", "RPBE single point, with a search for lower electronic states (6 atoms): 8 s on 16 vCPUs (AMD EPYC).", "rev-vdW-DF2 forces for phonopy's finite displacements, in the DFT code (48 atoms): 15 s on 16 vCPUs (AMD EPYC)."]}